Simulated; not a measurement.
{"material": "amorphous Al₅₂Si₂₅Y₂₃ oxide", "family": "silicate, aluminate and oxynitride glasses", "design": {"Al": 52, "Mg": 0, "Sr": 0, "La": 0, "Y": 23, "Sc": 0, "Ta": 0, "Ti": 0, "nitrogen": 0}, "nominal_atomic_percent": {"Al": 19.81, "Si": 9.52, "Y": 8.76, "O": 61.91}, "method": "One small cell of this glass, which a learned potential quenched from the melt. r²SCAN in the DFT code relaxed the atoms without spin, in a cell whose volume the potential had set, and HSE06 was run on the result. A gap lies between a cell's highest filled and lowest empty levels at Γ, so tail and defect states count. The formation energy is from the elements' crystals and O₂ and N₂ molecules, with no correction. The quench is many orders of magnitude faster than any real melt's, and the glass has no hydrogen or pores, so a deposited film may be denser or lighter. This composition may crystallise or unmix when it is really melted.", "check_against_measurements": "None of these values has been checked against measurements.", "atoms_in_the_cell": {"Al": 17, "O": 50, "Si": 7, "Y": 7}, "shows_crystalline_order": false, "formation_energy_ev_per_atom": -3.241, "r2scan_gap_ev": 4.755, "hse06_gap_ev": 5.796, "relaxation": {"converged": true, "steps": 7, "energy_change_ev": -0.07, "largest_force_left_ev_per_angstrom": 0.033}, "structure_from_the_learned_potential": {"cubic_cell_side_angstrom": 10.122, "positions_angstrom": {"Al": [[5.219, 4.089, 3.556], [8.33, 0.656, 2.283], [2.495, 4.72, 3.601], [2.902, 5.791, 9.369], [9.534, 5.952, 5.469], [7.721, 3.89, 1.599], [4.584, 3.725, 7.956], [5.352, 5.667, 5.703], [6.019, 2.518, 6.037], [6.054, 1.882, 9.134], [4.503, 4.001, 0.854], [2.968, 9.329, 5.866], [9.05, 2.718, 9.252], [0.032, 8.428, 7.011], [8.03, 0.274, 5.52], [1.402, 8.199, 9.89], [2.032, 2.335, 6.133]], "O": [[8.467, 2.425, 2.211], [4.077, 5.259, 4.52], [7.582, 7.14, 9.405], [0.909, 4.342, 2.715], [4.191, 8.975, 6.961], [5.096, 1.09, 0.198], [8.727, 0.554, 3.967], [2.833, 0.895, 5.563], [2.776, 7.488, 9.166], [6.397, 9.118, 8.136], [8.586, 4.073, 0.117], [2.358, 6.53, 2.975], [9.181, 4.231, 5.224], [6.009, 3.916, 1.935], [3.226, 8.396, 4.353], [0.631, 2.313, 9.306], [4.635, 10.015, 2.529], [2.027, 9.081, 1.172], [5.888, 7.174, 6.425], [4.115, 5.764, 0.62], [2.699, 3.017, 7.623], [5.107, 8.539, 0.512], [7.103, 9.996, 1.339], [6.165, 7.268, 2.949], [8.889, 9.561, 6.748], [8.592, 6.843, 4.28], [3.068, 3.289, 0.01], [1.394, 4.868, 9.029], [8.123, 5.46, 2.3], [0.314, 6.956, 0.422], [6.368, 9.832, 5.545], [5.692, 4.188, 6.589], [0.717, 8.446, 3.331], [3.692, 3.685, 2.563], [4.068, 5.419, 8.094], [0.258, 2.149, 6.113], [1.444, 0.935, 2.904], [9.654, 9.94, 1.431], [0.291, 8.85, 8.702], [5.552, 3.575, 9.489], [1.031, 6.194, 4.838], [7.797, 1.494, 9.188], [5.296, 1.963, 7.537], [9.573, 6.733, 7.009], [6.542, 5.148, 4.378], [5.332, 2.539, 4.441], [7.767, 2.082, 6.023], [8.952, 3.74, 7.781], [1.409, 8.467, 5.894], [2.179, 3.252, 4.659]], "Si": [[0.936, 9.674, 2.214], [1.874, 3.289, 9.077], [5.476, 9.987, 1.142], [7.296, 6.288, 3.46], [9.063, 3.069, 6.344], [1.775, 7.592, 4.327], [5.77, 8.836, 6.664]], "Y": [[0.104, 6.284, 2.408], [3.555, 1.518, 3.496], [5.404, 7.189, 8.976], [9.244, 5.829, 9.037], [4.16, 7.65, 2.296], [8.238, 9.299, 9.311], [0.115, 2.602, 3.649]]}}, "structure_relaxed_by_dft": {"cubic_cell_side_angstrom": 10.122, "positions_angstrom": {"Al": [[5.219, 4.085, 3.559], [8.317, 0.641, 2.288], [2.502, 4.729, 3.593], [2.907, 5.815, 9.317], [9.518, 5.98, 5.481], [7.714, 3.884, 1.589], [4.586, 3.728, 7.943], [5.344, 5.669, 5.718], [6.029, 2.52, 6.027], [6.044, 1.884, 9.121], [4.487, 3.997, 0.847], [2.962, 9.343, 5.859], [9.04, 2.727, 9.254], [0.031, 8.446, 7.026], [8.038, 0.255, 5.514], [1.413, 8.202, 9.895], [2.037, 2.35, 6.132]], "O": [[8.472, 2.416, 2.196], [4.087, 5.249, 4.522], [7.623, 7.143, 9.442], [0.918, 4.346, 2.696], [4.19, 8.991, 6.953], [5.112, 1.084, 0.196], [8.739, 0.539, 3.967], [2.842, 0.914, 5.551], [2.758, 7.501, 9.118], [6.396, 9.093, 8.145], [8.582, 4.091, 0.11], [2.356, 6.534, 2.986], [9.206, 4.245, 5.229], [5.999, 3.912, 1.929], [3.222, 8.412, 4.348], [0.613, 2.305, 9.3], [4.635, 10.019, 2.521], [2.023, 9.086, 1.175], [5.891, 7.173, 6.442], [4.099, 5.763, 0.596], [2.699, 3.01, 7.636], [5.095, 8.53, 0.51], [7.094, 9.978, 1.341], [6.158, 7.232, 2.955], [8.877, 9.573, 6.778], [8.555, 6.857, 4.297], [3.068, 3.248, 0.03], [1.413, 4.858, 9.043], [8.128, 5.438, 2.321], [0.347, 6.934, 0.439], [6.379, 9.814, 5.548], [5.708, 4.184, 6.592], [0.706, 8.452, 3.327], [3.695, 3.692, 2.569], [4.084, 5.425, 8.06], [0.261, 2.141, 6.098], [1.441, 0.932, 2.907], [9.65, 9.938, 1.429], [0.27, 8.84, 8.724], [5.541, 3.577, 9.476], [1.002, 6.226, 4.833], [7.789, 1.506, 9.19], [5.299, 1.962, 7.518], [9.554, 6.755, 7.021], [6.543, 5.116, 4.391], [5.332, 2.525, 4.433], [7.783, 2.085, 6.008], [8.949, 3.742, 7.777], [1.399, 8.493, 5.898], [2.174, 3.258, 4.651]], "Si": [[0.932, 9.679, 2.207], [1.876, 3.275, 9.104], [5.472, 9.975, 1.133], [7.282, 6.258, 3.473], [9.075, 3.072, 6.343], [1.774, 7.605, 4.322], [5.765, 8.834, 6.673]], "Y": [[0.089, 6.289, 2.421], [3.549, 1.532, 3.476], [5.46, 7.155, 9.012], [9.28, 5.846, 9.051], [4.16, 7.66, 2.304], [8.238, 9.303, 9.315], [0.125, 2.608, 3.63]]}}, "run_times": ["a learned potential's quench at 7 K/ps in LAMMPS, 4 melts to a run, 4 runs (399 atoms): 3,765 to 4,836 s each on 4 vCPUs (AMD EPYC).", "a learned potential's quench of 6 small cells in LAMMPS (79 atoms): 269 s on 4 vCPUs (AMD EPYC).", "r²SCAN relaxation, 6 runs (79 to 84 atoms): 19 to 48 s each on 16 vCPUs (AMD EPYC, Intel Xeon).", "r²SCAN single point, 6 runs (79 to 84 atoms): 5 to 12 s each on 16 vCPUs (AMD EPYC).", "HSE06 single point, 6 runs (79 to 84 atoms): 11 to 21 s each on 16 vCPUs (AMD EPYC, Intel Xeon)."]}